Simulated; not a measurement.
{"property": "energy of slip along a plane", "host": "ZrSi2", "host_structure": "C49", "slip": "slip by [1 0 0] on (0 0 1)", "series": ["The slip by [1 0 0] on (0 0 1) in C49 crystals", "Slip in C49 ZrSi2"], "definition": "It's the generalised stacking-fault energy: the excess over the perfect crystal, for each unit of area, as the crystal above a plane slips on that below. Its highest value is the unstable fault energy, and isn't a dislocation's Peierls barrier. On the straight path the atoms and the cell relax only along the normal. Its second half mirrors its first. On the free path they also relax sideways, at right angles to the vector. No atom relaxes along the vector, and the plane keeps its smallest cell, so a lower route may exist. This slip was chosen for its wide gap and short vector, and needn't be one that the crystal uses. Where the plane has unlike gaps between its layers of atoms, the curve is for one of them, which the structure shows.", "method": "r²SCAN, with plane waves and PAW, in a leaning periodic cell of 36 atoms with no vacuum, and one slip plane in its 22 Å. The learned potential PET-MAD mapped 143 shifts, up to 1.3 Å to either side of the straight path. Its lowest route gave the free path's starts. The plane waves faded out smoothly about a cutoff of 300 eV, with Gaussian smearing of 0.2 eV, and energies are taken to zero width. It was relaxed on 9×5×1 (generalised) k-points, and its energy is on 15×8×2 (generalised). The DFT code's search for lower electronic states ran on each final structure, on the coarser mesh, and included magnetic ones. PBEsol, RPBE and LDA repeated the highest points as single points on r²SCAN's structures, at 300, 300 and 300 eV. The structures were scaled by 0.993 for PBEsol, 1.007 for RPBE and 0.987 for LDA, which brings the pure host to that functional's own volume. There is no spin–orbit coupling, and no vibration or temperature. Neighbours are listed out to 3.17 Å, or to 1.22 times the nearest one's distance if that is more.", "known_errors": "The energy of slip hasn't been checked against measurements. Cells half as long again moved six curves' tops by 0.3% on average. A search on a wider grid, with about four times the points, found no lower unbroken path for any of 20 curves drawn at random.", "geometry_r2SCAN": {"vector_in_the_printed_cells_ang": [-3.688, 0.0, 0.0], "its_length_ang": 3.688, "gap_between_the_atomic_planes_ang": 1.833}, "straight_path": {"highest_energy_mJ_per_m2": {"r2SCAN": 1941, "PBEsol": 2057, "RPBE": 1785, "LDA": 2105}, "agreement": "The methods agree on the sign. They span 320, or 16% of their mean size.", "its_share_of_the_vector": 0.5, "steepest_slope_r2SCAN_GPa": 21.96, "curve_r2SCAN": {"share_of_the_vector": [0.071, 0.143, 0.214, 0.286, 0.357, 0.429, 0.5], "energy_mJ_per_m2": [209, 709, 1264, 1621, 1813, 1911, 1941], "restoring_stress_GPa": [14.87, 21.46, 18.55, 10.1, 5.3, 2.31, 0.0], "expansion_along_the_normal_ang": [0.04, 0.13, 0.27, 0.45, 0.57, 0.63, 0.66], "shortest_distance_across_the_plane_ang": ["Si–Si 2.43", "Si–Si 2.44", "Si–Si 2.44", "Si–Si 2.47", "Si–Si 2.48", "Si–Si 2.49", "Si–Si 2.49"]}, "at_the_highest_point_r2SCAN": {"on_the_coarser_mesh_mJ_per_m2": 1952, "nearest_inequivalent_atoms": [{"element": "Si", "height_ang": -2.98, "neighbours_ang": "2 Si at 2.542, 2 Si at 2.647, 1 Zr at 2.762, 2 Zr at 2.827, 1 Zr at 2.872", "bader_charge_e": -0.51}, {"element": "Si", "height_ang": -1.27, "neighbours_ang": "1 Si at 2.343, 1 Zr at 2.665, 2 Zr at 2.734, 2 Zr at 2.982", "bader_charge_e": -0.87}, {"element": "Zr", "height_ang": -1.24, "neighbours_ang": "1 Si at 2.665, 2 Si at 2.697, 1 Si at 2.762, 2 Si at 2.824, 2 Si at 2.982", "bader_charge_e": 1.48}, {"element": "Si", "height_ang": -1.23, "neighbours_ang": "1 Si at 2.493, 2 Si at 2.542, 2 Zr at 2.824, 1 Zr at 2.858", "bader_charge_e": -0.56}, {"element": "Si", "height_ang": 1.26, "neighbours_ang": "1 Si at 2.493, 2 Si at 2.542, 2 Zr at 2.824, 1 Zr at 2.858", "bader_charge_e": -0.56}, {"element": "Zr", "height_ang": 1.27, "neighbours_ang": "1 Si at 2.665, 2 Si at 2.697, 1 Si at 2.762, 2 Si at 2.824, 2 Si at 2.982", "bader_charge_e": 1.48}], "cell_ang": [[3.688, 0.0, 0.0], [1.844, 7.434, 0.0], [-1.844, 0.0, 22.654]], "atoms_ang": ["Zr 3.688 1.574 0.851", "Si 1.844 3.713 0.860", "Si 3.688 6.666 0.858", "Zr 1.844 5.859 2.693", "Si 3.688 3.721 2.695", "Si 1.844 0.768 2.682", "Zr 3.688 1.574 4.505", "Si 1.844 3.713 4.547", "Si 3.688 6.666 4.525", "Zr 1.844 5.859 6.362", "Si 3.688 3.721 6.371", "Si 1.844 0.768 6.339", "Zr 0.000 1.574 8.133", "Si 1.844 3.713 8.270", "Si 3.688 6.666 8.214", "Zr 1.844 5.859 10.009", "Si 3.688 3.721 10.020", "Si 1.844 0.768 9.984", "Zr 1.844 1.574 12.524", "Si 0.000 3.713 12.513", "Si 1.844 6.666 12.550", "Zr 3.688 5.859 14.400", "Si 1.844 3.721 14.263", "Si 0.000 0.768 14.319", "Zr 1.844 1.574 16.172", "Si 0.000 3.713 16.163", "Si 1.844 6.666 16.195", "Zr 0.000 5.859 18.029", "Si 1.844 3.721 17.987", "Si 0.000 0.768 18.009", "Zr 1.844 1.574 19.841", "Si 0.000 3.713 19.839", "Si 1.844 6.666 19.851", "Zr 0.000 5.859 21.683", "Si 1.844 3.721 21.673", "Si 0.000 0.768 21.675"]}}, "free_path": {"highest_energy_mJ_per_m2": {"r2SCAN": 1368, "PBEsol": 1392, "RPBE": 1253, "LDA": 1427}, "agreement": "The methods agree on the sign. They span 174, or 13% of their mean size.", "its_share_of_the_vector": 0.36, "curve_r2SCAN": {"share_of_the_vector": [0.071, 0.143, 0.214, 0.286, 0.357, 0.429, 0.5, 0.571, 0.643, 0.714, 0.786, 0.857, 0.929], "energy_mJ_per_m2": [201, 631, 1047, 1293, 1368, 1321, 1269, 1321, 1368, 1293, 1047, 631, 201], "restoring_stress_GPa": [13.81, 17.17, 13.14, 5.67, 0.0, -2.83, 0.0, 2.83, 0.0, -5.67, -13.14, -17.17, -13.81], "expansion_along_the_normal_ang": [0.04, 0.11, 0.18, 0.21, 0.23, 0.25, 0.26, 0.25, 0.23, 0.21, 0.18, 0.11, 0.04], "move_to_the_side_ang": [-0.05, -0.19, -0.4, -0.65, -0.84, -0.92, -0.94, -0.92, -0.84, -0.65, -0.4, -0.19, -0.05], "shortest_distance_across_the_plane_ang": ["Si–Si 2.39", "Si–Si 2.38", "Si–Si 2.36", "Si–Si 2.34", "Si–Si 2.34", "Si–Si 2.38", "Si–Si 2.39", "Si–Si 2.38", "Si–Si 2.34", "Si–Si 2.34", "Si–Si 2.36", "Si–Si 2.38", "Si–Si 2.39"]}, "at_the_highest_point_r2SCAN": {"on_the_coarser_mesh_mJ_per_m2": 1368, "nearest_inequivalent_atoms": [{"element": "Si", "height_ang": -1.15, "neighbours_ang": "1 Si at 2.437, 2 Si at 2.535, 1 Zr at 2.788, 2 Zr at 2.796, 1 Zr at 2.814", "bader_charge_e": -0.71}, {"element": "Si", "height_ang": -0.99, "neighbours_ang": "1 Si at 2.338, 1 Si at 2.347, 1 Zr at 2.771, 2 Zr at 2.815, 2 Zr at 2.862, 1 Si at 3.058", "bader_charge_e": -0.81}, {"element": "Si", "height_ang": 0.92, "neighbours_ang": "1 Si at 2.338, 1 Si at 2.346, 1 Zr at 2.771, 2 Zr at 2.815, 2 Zr at 2.862, 1 Si at 3.058", "bader_charge_e": -0.81}, {"element": "Zr", "height_ang": 0.99, "neighbours_ang": "2 Si at 2.716, 1 Si at 2.771, 2 Si at 2.796, 1 Si at 2.802, 1 Si at 2.814, 2 Si at 2.862", "bader_charge_e": 1.44}, {"element": "Si", "height_ang": 1.08, "neighbours_ang": "1 Si at 2.437, 2 Si at 2.535, 1 Zr at 2.787, 2 Zr at 2.796, 1 Zr at 2.814", "bader_charge_e": -0.71}, {"element": "Si", "height_ang": 2.81, "neighbours_ang": "1 Si at 2.346, 1 Si at 2.408, 2 Zr at 2.716, 2 Zr at 2.727, 2 Zr at 2.988", "bader_charge_e": -0.82}], "cell_ang": [[3.688, 0.0, 0.0], [1.844, 7.434, 0.0], [-1.317, 0.84, 22.221]], "atoms_ang": ["Zr 3.688 1.708 0.821", "Si 1.844 3.846 0.827", "Si 3.688 6.802 0.824", "Zr 1.844 5.995 2.655", "Si 3.688 3.854 2.657", "Si 1.844 0.903 2.656", "Zr 3.688 1.699 4.492", "Si 1.844 3.845 4.499", "Si 3.688 6.808 4.490", "Zr 1.844 5.996 6.314", "Si 3.688 3.848 6.321", "Si 1.844 0.891 6.342", "Zr 0.000 1.676 8.168", "Si 1.844 3.840 8.162", "Si 3.688 6.759 8.172", "Zr 1.844 5.959 9.998", "Si 3.688 3.859 9.902", "Si 1.844 0.712 10.065", "Zr 2.371 2.585 12.038", "Si 0.527 4.685 12.133", "Si 2.371 7.832 11.970", "Zr 4.215 6.868 13.866", "Si 2.371 4.703 13.873", "Si 0.527 1.784 13.864", "Zr 2.371 2.548 15.721", "Si 0.527 4.696 15.714", "Si 2.371 7.653 15.693", "Zr 0.527 6.845 17.542", "Si 2.371 4.699 17.537", "Si 0.527 1.736 17.545", "Zr 2.371 2.548 19.380", "Si 0.527 4.689 19.378", "Si 2.371 7.640 19.379", "Zr 0.527 6.835 21.214", "Si 2.371 4.697 21.209", "Si 0.527 1.741 21.211"]}}, "perfect_crystal_r2SCAN": {"space_group": "Cmcm (63)", "unstrained_cell_to_which_the_indices_refer": {"a_ang": 3.688, "b_ang": 14.868, "c_ang": 3.666, "alpha": 90.0, "beta": 90.0, "gamma": 90.0}, "bulk_modulus_at_fixed_shape_and_sites_GPa": 136, "atoms": [{"element": "Zr", "neighbours_ang": "4 Si at 2.722, 4 Si at 2.823, 2 Si at 2.981", "bader_charge_e": 1.43}, {"element": "Si", "neighbours_ang": "4 Si at 2.600, 4 Zr at 2.823", "bader_charge_e": -0.56}, {"element": "Si", "neighbours_ang": "2 Si at 2.392, 4 Zr at 2.722, 2 Zr at 2.981", "bader_charge_e": -0.87}]}, "run_times": ["r²SCAN relaxation of the perfect crystal, in the DFT code (6 atoms): 72 s on 8 vCPUs (AMD EPYC).", "a search of paths of slip on the learned potential PET-MAD (24 atoms): 33 s on 16 vCPUs (Intel Xeon).", "r²SCAN single points of the perfect crystal, in the DFT code (36 atoms): 83 s on 8 vCPUs (AMD EPYC).", "r²SCAN relaxations and single points along a slip, in the DFT code, 21 runs (36 atoms): 92 to 284 s each on 16 vCPUs (AMD EPYC).", "PBEsol search for the perfect crystal's volume, in the DFT code (6 atoms): 22 s on 8 vCPUs (AMD EPYC).", "PBEsol single points on r²SCAN's structures, in the DFT code (36 atoms): 115 s on 16 vCPUs (AMD EPYC).", "RPBE search for the perfect crystal's volume, in the DFT code (6 atoms): 22 s on 8 vCPUs (AMD EPYC).", "RPBE single points on r²SCAN's structures, in the DFT code (36 atoms): 172 s on 16 vCPUs (AMD EPYC).", "LDA search for the perfect crystal's volume, in the DFT code (6 atoms): 21 s on 8 vCPUs (AMD EPYC).", "LDA single points on r²SCAN's structures, in the DFT code (36 atoms): 115 s on 16 vCPUs (AMD EPYC)."]}